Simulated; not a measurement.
{"formula": "Ti3Rh4Au", "space_group": "R-3m", "property": "orbital make-up of the electronic states", "method": {"name": "r²SCAN, with Löwdin's projections of the states", "program": "our DFT code", "known_error": "In our tests on 61 crystals, our DFT code and VASP agreed within 0.05 eV on a centre and 1 point on a share nine times in ten, but another choice of orbitals often changes a share by 10 to 60% of itself, and typically moves a centre by 0.1 eV, or by 0.3 for an early metal's d and 0.7 for a metal's p."}, "notes": ["Our DFT code projects the states on free atoms' orbitals, made orthogonal by Löwdin's method, and our own script averages over energy, so counts and shares are approximate.", "A shell's centre is the mean energy of the middle 80% of its filled states, over all its element's atoms, and its marks are the means around their 10% and 90% points. Its count includes its share of the bonds, so a formally empty shell has one too.", "Energies are from the Fermi level, and states are counted down to −12 eV, or −17 for Ti 3d. A shell may have gaps between its marks, so its centre is a mean and needn't be a level. Weight in a distant band can pull a mark far out, and the centre too.", "Densities of states are of both spins, and are converged to about 5%, except beside narrow peaks and in dips. Those at the Fermi level are averaged over about 0.1 eV, so beside a steep edge they take in its tail.", "The rest of the states lies in shells that aren't named, such as most elements' outer s, or in no orbital, as between the atoms. Most metals' empty p shells aren't projected on, so their neighbours' counts and shares take in part of that weight.", "These states are calculated without spin–orbit coupling, which would split Au 5d."], "values": {"filled_shells": {"Ti 3d": {"electrons_per_atom": 2.7, "centre_eV": -2.94, "lower_mark_eV": -5.2, "upper_mark_eV": -0.6}, "Rh 4d": {"electrons_per_atom": 8.3, "centre_eV": -3.31, "lower_mark_eV": -5.2, "upper_mark_eV": -1.6}, "Au 5d": {"electrons_per_atom": 9.6, "centre_eV": -5.2, "lower_mark_eV": -6.2, "upper_mark_eV": -2.3}}, "states_at_the_fermi_level_per_eV_per_atom": 0.61, "mean_states_per_eV_per_atom_in_ranges_from_the_fermi_level": {"−1.5 to 0 eV": 0.46, "−0.3 to 0 eV": 0.36, "0 to 0.3 eV": 1.04, "0 to 1.5 eV": 1.32}, "shares_at_the_fermi_level_percent": {"Ti 3d": 46, "Rh 4d": 36, "Au 5d": 1, "the rest": 17}, "states_at_the_fermi_level_per_eV_per_atom_of_its_element": {"Ti 3d": 0.74, "Rh 4d": 0.44, "Au 5d": 0.072}}, "structure": {"cell": {"a": 4.367, "c": 21.577}, "sites": [["Ti", "3a", 0, 0, 0], ["Ti", "6c", 0, 0, 0.2424], ["Rh", "6c", 0, 0, 0.1129], ["Rh", "6c", 0, 0, 0.3682], ["Au", "3b", 0, 0, 0.5]], "relaxed_in": "r²SCAN", "starting_structure": "a guess, made by putting other elements into another crystal's structure, and relaxing or resizing it with learned potentials"}, "ground_state": {"method": "r²SCAN", "program": "our DFT code", "energy_above_hull_meV_per_atom": 21, "magnetic_order": "none"}, "notes_on_the_results": {"notes": ["Within 1.5 eV of the Fermi level the density of states, per eV and atom and averaged over about 0.1 eV, is highest (2.09) at +1.30 eV. Within 1.5 eV of the Fermi level it is lowest (0.32) at −0.25 eV."]}, "run_times": {"this_property": ["Our DFT code, r²SCAN single point with density of states (8 atoms, 10×10×10 k-mesh, 18×18×18 k-mesh for the density of states): 42 s on 16 vCPUs (AMD EPYC)."]}}